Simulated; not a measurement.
{"material": "P-4m2 InGaP₂(001) [zincblende (100)] on R-3m Cs₂O(10-14)", "family": "junctions of semiconductors and insulators", "design": {"substrate": "Cs2O", "film": "InGaP2", "fit": 1}, "method": "One abrupt interface between two stoichiometric slabs in vacuum, at 0 K, with the film strained to the substrate. Indices are on the axes of each space group's standard setting. Each crystal was relaxed beforehand in r²SCAN+rVV10 in VASP. The learned potential PET-MAD ranked its faces and endings, and with D3 chose the arrangement, and but for magnetic metals and some other magnets set the film's thinning and inner displacements and each slab's far face, which DFT holds as they are. r²SCAN+rVV10 in our DFT code (PAW, 480 eV, dipole correction) relaxed up to 6 Å on each side of the interface, and the same atoms of each slab alone, for up to three pairs of endings. The values are those of the pair with the highest work of separation less the cost of its two cuts, which is the potential's less what the bare slabs gain in DFT. A further search with PET-MAD and D3 then tried InGaP₂(001) with endings that keep alternate atoms of a plane, as on a chessboard. Its best pair of endings was relaxed in the same way, with its next if that was within 0.5 J/m², unless the potential put them over 1.5 J/m² behind the first search's best. They're ranked against single points of the first search's leading pair on that build, whose relaxed bare substrate they use where they share it. In that ranking the cuts' costs are from the bare slabs' DFT energies. Any lead of under 0.4 J/m² then counts as a tie, as does one against a further pair that rests on the cost of a slab whose two faces are unlike. Band edges are those of the unstrained bulk crystals in HSE06, plus any spin–orbit shift, lined up by the atoms' potentials in each slab's middle, and followed to the interface along any field there. The spin–orbit shifts of Cs₂O and InGaP₂ are from r²SCAN in VASP.", "check_against_measurements": {"summary": "The valence offsets were compared with published measurements on 103 pairs, whatever face was measured, and the conduction offsets on 40, many of them derived from measured gaps. They were 0.91 and 0.93 eV off (root mean square). Half of the valence offsets were within 0.38 eV, but 19 missed by over 1 eV, and the worst by 3.9 eV. Sorted afterwards, those with a face that is said to be made neutral by a partly filled plane, or with a warning of a field, did no better than predicting no change, and those with a gap of over 6 eV were about 1.2 eV off. The work and the dipole are unchecked. About a fifth of the library was added after this comparison: most of its magnets, ordered alloys and semimetals, every crystal of over 24 atoms, and those with Pr, Nd or a noble gas.", "properties": {"valence offset": {"bar": "missed, with a mean error in a change of 0.92 eV, against a bar of 0.35 and 1.76 for predicting no change", "least_change_taken_as_resolved": "0.95 eV"}, "conduction offset": {"bar": "missed, with a mean error in a change of 0.70 eV, against a bar of 0.35 and 1.42 for predicting no change", "least_change_taken_as_resolved": "0.95 eV"}}}, "known_limit": "Our DFT code often warns that a k-mesh, which is shifted off Γ, lacks the crystal's symmetry. For 107 bulk crystals with that warning, the HSE06 gaps were within 0.1 eV of VASP's. Its effect on the slabs is untested.", "warnings": ["Under this face, InGaP₂'s ordered cell has planes with unlike shares of In and Ga, where a random alloy's are alike. So its bare levels and the values belong to this ordering and ending, and needn't be the alloy's.", "InGaP₂ is a small ordered cell, which stands for a crystal whose mixed atoms are usually disordered. Its gap and band edges may differ from a random one's by a few tenths of an eV.", "Nothing tests how far the two crystals would react in time, or whether this interface could be grown. Other faces, endings or oxygen contents can give very different values."], "caution": "Some of these results are doubtful; see the notes after them.", "substrate": {"formula": "Cs2O", "space_group": "R-3m", "lattice_lengths_A": [4.155, 4.155, 19.272], "face": "(10-14)", "cells_in_the_ending": 1, "outer_planes_before_relaxing": "Cs₂O, Cs₂O at 2.9 Å", "on_the_relaxed_bare_face": "each element's outermost atom lies at a depth of 0.0 Å for Cs and 0.6 Å for O", "hse06_gap_eV": 2.27, "r2scan_rvv10_gap_without_spin_orbit_coupling_eV": 1.58, "spin_orbit_coupling_included": true, "bare_ionisation_energy_eV": 2.63, "bare_electron_affinity_eV": 0.36}, "film": {"formula": "InGaP2", "space_group": "P-4m2", "lattice_lengths_A": [3.985, 3.985, 5.709], "face": "(001)", "cells_in_the_ending": 2, "outer_planes_before_relaxing": "Ga, P₂ at 1.3 Å, In₂ at 2.9 Å", "on_the_relaxed_bare_face": "each element's outermost atom lies at a depth of 0.0 Å for Ga, 0.1 Å for P and 1.7 Å for In", "note": "The lattice lengths are the unstrained crystal's, and the bare levels the strained film's.", "hse06_gap_eV": 1.78, "r2scan_rvv10_gap_without_spin_orbit_coupling_eV": 1.39, "spin_orbit_coupling_included": true, "bare_ionisation_energy_eV": 5.43, "bare_electron_affinity_eV": 3.65}, "fit": "4 cells of InGaP₂(001) on 2 of Cs₂O(10-14), with [010] along [20-2-1], in 66.6 Å² and 106 atoms; the film is strained by +4.3% and +0.6% in the plane and −2.5% along its normal", "values": {"valence_offset_eV": -0.02, "conduction_offset_eV": -0.5, "work_of_separation_J_per_m2": null, "shortest_distance_across_A": 1.79, "interface_dipole_eV": null, "alignment": "between types I and II, as the two valence edges are nearly level"}, "standard_errors": {"work_of_separation_J_per_m2": null, "valence_offset_eV": 0.06, "conduction_offset_eV": 0.06, "interface_dipole_eV": null, "shortest_distance_across_A": 0.12}, "definitions": {"valence_offset_eV": "The film's valence edge less the substrate's.", "conduction_offset_eV": "The film's conduction edge less the substrate's.", "work_of_separation_J_per_m2": "The energy to part the interface into two relaxed slabs, with the film still strained.", "shortest_distance_across_A": "The shortest distance between an atom of the substrate and one of the film.", "interface_dipole_eV": "How far joining raises the film's levels against the substrate's, from where a common vacuum level puts them.", "standard_errors": "Rough allowances for tied endings, a field in a slab, charge in r²SCAN's bands or a semimetal's gap on the k-mesh. They aren't statistical, and leave out the method's own error."}, "search": ["Cs₂O ends, before relaxing and in one cell of its face, in Cs₂O, Cs₂O at 2.9 Å", "InGaP₂(001) is made neutral by a partly filled outer plane, and ends, before relaxing and in 2 cells of its face, in Ga, P₂ at 1.3 Å, In₂ at 2.9 Å", "InGaP₂'s indices are on its ordered cell's axes, and its (001) is the (100) face of its parent zincblende"], "other_endings": null, "bonding": "shortest distance across 1.79 Å (Ga–O, the film's atom first); contacts within 1.17 times their covalent radii and 0.7 Å of both atoms' shortest: Ga–O 1.5 per nm² at 1.79 Å, P–Cs 12.0 per nm² at 3.64–3.82 Å, Ga–Cs 3.0 per nm² at 4.14 Å", "structure": {"cell_A": [[0.0, 8.018, 0.0], [-8.309, 0.0, 0.0], [0.0, 0.0, 53.76]], "symbols": "Cs O Cs Cs O Cs Cs O Cs Cs O Cs Cs O Cs Cs O Cs Cs O Cs Cs O Cs Cs O Cs Cs O Cs Cs O Cs Cs O Cs Cs O Cs Cs O Cs Ga P P In In P P Ga Ga P P In In P P Ga Ga P P In In P P Ga Ga P P In In P P Ga Ga P P In In P P Ga Ga P P In In P P Ga Ga P P In In P P Ga Ga P P In In P P Ga", "substrate_atoms": 42, "positions_from_the_learned_potential_A": [[-2.1, 0.74, 6.61], [-4.18, 2.34, 7.29], [-2.09, 4.39, 6.92], [-4.15, 3.23, 9.87], [-2.08, 5.19, 9.64], [-0.0, 7.13, 9.71], [-2.08, 5.49, 12.53], [-4.15, 7.42, 12.59], [-2.08, 1.34, 12.64], [-4.15, 7.64, 15.41], [-2.08, 1.56, 15.47], [-0.0, 3.49, 15.52], [-2.08, 1.78, 18.3], [-4.15, 3.71, 18.35], [-2.08, 5.65, 18.4], [-4.15, 4.03, 21.21], [-2.18, 5.97, 21.22], [-0.0, 7.9, 20.95], [-1.84, 6.7, 24.15], [-4.15, 0.52, 24.5], [-1.97, 2.55, 24.33], [-6.25, 0.74, 6.61], [-0.02, 2.34, 7.29], [-6.24, 4.39, 6.92], [-8.31, 3.23, 9.87], [-6.24, 5.19, 9.64], [-4.16, 7.13, 9.71], [-6.23, 5.49, 12.53], [-8.31, 7.42, 12.59], [-6.23, 1.34, 12.64], [-8.31, 7.64, 15.41], [-6.23, 1.56, 15.47], [-4.15, 3.49, 15.52], [-6.23, 1.78, 18.3], [-8.31, 3.71, 18.35], [-6.23, 5.65, 18.4], [-8.31, 4.06, 21.21], [-6.14, 5.98, 21.22], [-4.15, 7.88, 21.46], [-6.45, 6.69, 24.15], [-8.31, 0.94, 23.34], [-6.33, 2.54, 24.32], [-4.15, 4.42, 47.15], [-6.11, 0.41, 47.1], [-6.34, 4.42, 47.09], [-2.08, 2.42, 45.46], [-6.23, 2.41, 45.46], [-4.15, 2.41, 43.98], [-0.0, 2.42, 43.98], [-4.15, 4.42, 42.69], [-8.31, 4.42, 42.69], [-6.23, 0.41, 41.44], [-6.23, 4.42, 41.44], [-2.08, 2.41, 39.9], [-6.23, 2.41, 39.9], [-4.15, 2.41, 38.42], [-8.31, 2.41, 38.42], [-4.15, 4.42, 37.12], [-8.31, 4.42, 37.12], [-6.23, 0.41, 35.87], [-6.23, 4.42, 35.87], [-2.08, 2.41, 34.33], [-6.23, 2.41, 34.33], [-4.15, 2.41, 32.85], [-8.31, 2.41, 32.85], [-4.15, 4.42, 31.55], [-8.31, 4.42, 31.55], [-6.22, 0.39, 30.32], [-6.22, 4.43, 30.29], [-2.18, 2.38, 28.79], [-6.12, 2.38, 28.79], [-4.15, 2.56, 27.2], [-8.3, 2.24, 27.29], [-8.3, 4.42, 27.4], [-8.3, 0.41, 47.15], [-1.95, 4.42, 47.1], [-2.19, 0.41, 47.09], [-6.23, 6.42, 45.46], [-2.08, 6.42, 45.46], [-8.31, 6.42, 43.98], [-4.16, 6.43, 43.98], [-8.31, 0.41, 42.69], [-4.15, 0.41, 42.69], [-2.07, 4.42, 41.44], [-2.07, 0.41, 41.44], [-6.23, 6.42, 39.9], [-2.08, 6.42, 39.9], [-8.31, 6.42, 38.42], [-4.15, 6.42, 38.42], [-8.31, 0.41, 37.12], [-4.15, 0.41, 37.12], [-2.07, 4.42, 35.87], [-2.07, 0.41, 35.87], [-6.23, 6.42, 34.33], [-2.08, 6.42, 34.33], [-8.31, 6.42, 32.85], [-4.15, 6.42, 32.85], [-8.31, 0.41, 31.55], [-4.15, 0.41, 31.55], [-2.08, 4.43, 30.29], [-2.08, 0.4, 30.32], [-6.1, 6.45, 28.74], [-2.2, 6.45, 28.74], [-8.3, 6.6, 27.27], [-4.14, 6.28, 27.09], [-4.15, 0.44, 26.31]], "relaxed_positions_A": [[-2.1, 0.74, 6.61], [-4.18, 2.34, 7.29], [-2.09, 4.39, 6.92], [-4.15, 3.23, 9.87], [-2.08, 5.19, 9.64], [-0.0, 7.13, 9.71], [-2.08, 5.49, 12.53], [-4.15, 7.42, 12.59], [-2.08, 1.34, 12.64], [-4.15, 7.64, 15.41], [-2.08, 1.56, 15.47], [0.0, 3.49, 15.52], [-2.08, 1.78, 18.3], [-4.15, 3.71, 18.35], [-2.08, 5.65, 18.4], [-4.15, 4.0, 21.21], [-2.16, 5.94, 21.26], [0.0, 7.84, 20.93], [-1.86, 6.67, 24.09], [-4.15, 0.5, 24.53], [-1.96, 2.51, 24.27], [-6.25, 0.74, 6.61], [-0.02, 2.34, 7.29], [-6.24, 4.39, 6.92], [-8.31, 3.23, 9.87], [-6.24, 5.19, 9.64], [-4.16, 7.13, 9.71], [-6.23, 5.49, 12.53], [-8.31, 7.42, 12.59], [-6.23, 1.34, 12.64], [-8.31, 7.64, 15.41], [-6.23, 1.56, 15.47], [-4.15, 3.49, 15.52], [-6.23, 1.78, 18.3], [-8.31, 3.71, 18.35], [-6.23, 5.65, 18.4], [-8.31, 4.0, 21.19], [-6.14, 5.94, 21.26], [-4.15, 7.84, 21.4], [-6.44, 6.67, 24.09], [-8.31, 0.91, 23.33], [-6.35, 2.5, 24.27], [-4.15, 4.41, 47.19], [-6.11, 0.4, 47.14], [-6.34, 4.41, 47.14], [-2.08, 2.41, 45.51], [-6.23, 2.41, 45.51], [-4.15, 2.4, 44.02], [0.0, 2.41, 44.03], [-4.15, 4.41, 42.74], [-8.3, 4.41, 42.74], [-6.23, 0.4, 41.48], [-6.23, 4.41, 41.48], [-2.07, 2.4, 39.94], [-6.23, 2.4, 39.94], [-4.15, 2.4, 38.47], [-8.31, 2.4, 38.47], [-4.15, 4.41, 37.17], [-8.3, 4.41, 37.17], [-6.23, 0.4, 35.92], [-6.23, 4.41, 35.92], [-2.07, 2.4, 34.38], [-6.23, 2.4, 34.38], [-4.15, 2.4, 32.9], [-8.31, 2.4, 32.9], [-4.15, 4.41, 31.6], [-8.3, 4.41, 31.6], [-6.22, 0.39, 30.36], [-6.22, 4.42, 30.33], [-2.19, 2.37, 28.81], [-6.11, 2.37, 28.81], [-4.15, 2.57, 27.21], [-8.3, 2.22, 27.32], [-8.3, 4.4, 27.38], [-8.3, 0.4, 47.19], [-1.95, 4.41, 47.14], [-2.18, 0.4, 47.14], [-6.23, 6.42, 45.51], [-2.07, 6.42, 45.51], [-8.31, 6.41, 44.02], [-4.15, 6.42, 44.03], [-8.3, 0.4, 42.74], [-4.15, 0.4, 42.74], [-2.07, 4.41, 41.48], [-2.07, 0.4, 41.48], [-6.23, 6.41, 39.94], [-2.07, 6.41, 39.94], [-8.31, 6.41, 38.47], [-4.15, 6.41, 38.47], [-8.3, 0.4, 37.17], [-4.15, 0.4, 37.17], [-2.07, 4.41, 35.92], [-2.07, 0.4, 35.92], [-6.23, 6.41, 34.38], [-2.07, 6.41, 34.38], [-8.31, 6.41, 32.9], [-4.15, 6.41, 32.9], [-8.3, 0.4, 31.6], [-4.15, 0.4, 31.6], [-2.08, 4.42, 30.33], [-2.08, 0.39, 30.36], [-6.1, 6.44, 28.77], [-2.2, 6.44, 28.77], [-8.3, 6.59, 27.29], [-4.15, 6.27, 27.13], [-4.15, 0.43, 26.32]], "largest_force_eV_per_A": 0.061}, "notes_on_the_results": {"warnings": ["InGaP₂'s bare levels, and so the dipole, are those of its partly filled plane, and may be far from a real surface's. So may the line-up, where the crystals hardly bond.", "The joined cell has rearranged, moving an atom of O in Cs₂O by 1.2 Å and an atom of Ga in InGaP₂ by 1.3 Å, and another search could end elsewhere.", "Another arrangement ties with the reported one, so its values could have come first."], "why_null": "Values of other_endings, work_of_separation_J_per_m2 and interface_dipole_eV that aren't known to be sound are left out."}, "run_times": ["structure search with the learned potential PET-MAD and D3 (106 atoms): 322 s on 16 vCPUs (AMD EPYC).", "r²SCAN+rVV10 potentials and edges of a bulk crystal in our DFT code, 2 runs (3 to 4 atoms): 3 to 5 s each on 16 vCPUs (AMD EPYC).", "HSE06 band edges of a bulk crystal in our DFT code, 2 runs (3 to 4 atoms): 8 to 13 s each on 16 vCPUs (AMD EPYC, Intel Xeon).", "r²SCAN+rVV10 relaxation of a slab in our DFT code, 5 runs (42 to 106 atoms): 29 to 205 s each on 16 vCPUs (AMD EPYC, Intel Xeon).", "r²SCAN+rVV10 single point of a slab in our DFT code, 5 runs (42 to 106 atoms): 32 to 231 s each on 16 vCPUs (AMD EPYC, Intel Xeon).", "structure search with the learned potential PET-MAD and D3 (106 atoms): 171 s on 16 vCPUs (Intel Xeon).", "r²SCAN+rVV10 single point of a slab in our DFT code, 6 runs (64 to 106 atoms): 40 to 232 s each on 16 vCPUs (AMD EPYC, Intel Xeon).", "r²SCAN+rVV10 single point of a slab in our DFT code (42 atoms): 83 s on 8 vCPUs (AMD EPYC).", "potentials and band edges of a bulk crystal in our DFT code, in r²SCAN+rVV10, 2 runs (3 to 4 atoms): 4 to 8 s each on 16 vCPUs (AMD EPYC, Intel Xeon).", "r²SCAN+rVV10 relaxation of a slab in our DFT code, 2 runs (106 atoms): 240 to 300 s each on 16 vCPUs (AMD EPYC, Intel Xeon).", "r²SCAN+rVV10 relaxation of a slab in our DFT code, 2 runs (64 atoms): 61 to 641 s each on 8 vCPUs (AMD EPYC, Intel Xeon).", "energies of bare slabs, with their faces cut and relaxed, in the learned potential PET-MAD with D3, 2 runs (64 atoms): 27 to 31 s each on 4 vCPUs (Intel Xeon).", "HSE06 band edges of Cs₂O, at listed points and over the zone, in our DFT code (3 atoms): 12 s on 16 vCPUs (AMD EPYC).", "HSE06 band edges of InGaP₂, at listed points and over the zone, in our DFT code (4 atoms): 10 s on 16 vCPUs (Intel Xeon)."]}